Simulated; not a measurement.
{"property": "nucleation of a metal on a surface: a small cluster, flat against heaped", "metal": "Mo", "atoms": 5, "substrate": "fluorinated α-Al₂O₃(0001), with 15.3 bridging F per nm²", "series": ["Mo clusters on fluorinated α-Al₂O₃(0001), with 15.3 bridging F per nm², by the number of atoms", "Clusters of 5 atoms on fluorinated α-Al₂O₃(0001), with 15.3 bridging F per nm², by the metal", "Clusters of 5 Mo atoms, by the substrate"], "slab": "The slab was cut from the bulk crystal, with 4 Al–O₃–Al layers, of which the lowest is held. Each outer Al and its three O were replaced by three F. Its back has the same ending, which is held too. Its cell has 126 atoms.", "method": "Plane-wave PAW DFT, with a dipole correction, a 2×2 k-mesh and 0.03 eV of Gaussian smearing, from which the energies are extrapolated to none. r²SCAN+rVV10 (cutoff 570 eV) chose the structures. PBEsol (510 eV) and rev-vdW-DF2 (510 eV) relaxed those again wherever they give a value, with no wider search. All are on r²SCAN+rVV10's lattice. In the DFT code each final energy had a search for lower electronic states with collinear spins, which doesn't try every magnetic order. There is no spin–orbit, zero-point or thermal term, and no vibrations were calculated. The free atom is in each method's lowest state, which needn't be the real atom's.", "search": "The learned potentials PET-MAD-S v1.6.0 and PET-OMat-S v1.0.0 (with D3) and a third one relaxed 486 random, grown and altered starts, and any that split or came within 4.3 Å of its periodic image was dropped. r²SCAN+rVV10 at 450 eV on a 1×1 k-mesh shifted off Γ began to relax 14 of their low structures, and went on with 7, of which 3 had the full settings. A potential also chose some of the relaxations' steps, but every structure here ends on DFT's own forces (at most 0.06 eV/Å, or 0.08 in the other relaxed methods).", "definitions": "A cluster is heaped if an atom sits on top of others, or stands over 1.2 Å above one and clearly further from the slab, so an upright one counts. Any other is called flat, and can be tilted, puckered or even three-dimensional. Either may be a saddle. One under which a bond of the slab has parted counts apart, as reacted. Reactions, alloying and defects weren't searched for. But for their difference, the energies are of the lower of flat and heaped, and a positive binding is a gain.", "known_errors": "This method missed our own marks against measurements. In r²SCAN+rVV10, dimers' binding on metals had a median error of 47% (0.09 eV; always guessing the measured median gives 34%), too strong in 6 of 14, with the right sign in 10 of 11 changes over 0.1 eV. Lone atoms' binding, nearly all on metals, had a median error of 26% (0.53 eV; always guessing the measured median gives 15%), too strong in 21 of 26, with the right sign in 48 of 62 changes over 0.1 eV. Whether the flat cluster of six is the lower gave the observed wetting in 50 of 59 pairs, and wrongly said 'wets' in 9 and 'does not wet' in 0, while guessing that metals alone are wetted gets 50. No nitride, silica or passivated face was among these. A search of twice the effort from another seed, on 25 random pairs of this sort, ended over 0.1 eV lower for 8 of 129 structures and as much higher for 1 (by at most 1.2 eV, or 11% of that one's binding against free atoms). It found 6 forms that the first hadn't, and missed 3. With a denser mesh (and a metal one layer thicker) or a wider sheet, the binding per atom of 12 clusters of four against free atoms moved by at most 0.09 eV (2%). Heaped less flat moved by at most 0.11 eV (10% of its mean size), but for one case whose new search missed the lowest heap, by 2.0 eV.", "doubts": ["Some of these results are doubtful; see the notes after them."], "energies_eV": {"binding per atom, against lone adatoms": {"r²SCAN+rVV10": 2.19, "PBEsol": 3.48, "rev-vdW-DF2": 3.17}, "binding of the last atom, against a lone adatom": {"r²SCAN+rVV10": 3.51, "PBEsol": 5.08, "rev-vdW-DF2": 4.58}, "energy per atom over the bulk metal": {"r²SCAN+rVV10": 3.65, "PBEsol": 3.63, "rev-vdW-DF2": 3.44}, "binding per atom, against free atoms": {"r²SCAN+rVV10": 2.34, "PBEsol": 3.49, "rev-vdW-DF2": 3.32}, "binding against two clusters, of 3 and 2 atoms": {"r²SCAN+rVV10": 4.31, "PBEsol": 5.19, "rev-vdW-DF2": 4.49}}, "agreement_on_the_sign": {"binding per atom, against lone adatoms": "all 3 methods agree"}, "forms_not_found": {"flat": "Of the flat structures that r²SCAN+rVV10 followed, 3 became heaped."}, "reacted_over_the_lowest_intact_in_r²SCAN+rVV10_eV": -0.87, "structures_in_r²SCAN+rVV10": {"surface_cell_ang": [[12.58, 0.0], [-6.29, 10.89]], "heaped": {"shape": "three-dimensional", "raised_atoms": 4, "distances_between_neighbours_ang": [2.26, 2.26, 2.26, 2.27, 2.3, 2.61, 2.62, 2.82, 2.83], "each_atom's_nearest_in_the_slab_ang": ["F 4.53", "F 3.81", "F 4.04", "F 4.28", "F 2.42"], "heights_over_the_clean_slab's_highest_atom_but_H_ang": [4.5, 3.74, 3.82, 4.09, 2.19], "largest_move_of_a_slab_atom_but_H_ang": 0.04, "bader_charge_e": 0.11, "atoms'_Hirshfeld_moments_muB": [0.0, -0.4, 0.4, 0.5, -0.5], "moment_of_the_cell_muB": 0.0, "highest_filled_and_lowest_empty_level_on_the_mesh_from_the_vacuum_eV": [-3.37, -2.6], "binding_within_the_cluster_lifted_off_and_frozen_eV": 10.97, "binding_of_that_frozen_cluster_to_the_slab_eV": 0.74, "distance_to_its_periodic_image_ang": 9.3, "atoms_from_its_middle_ang": ["Mo 1.33 -0.18 0.83", "Mo 0.45 1.75 0.07", "Mo -0.11 -1.79 0.15", "Mo -1.38 0.47 0.42", "Mo -0.30 -0.24 -1.48"], "nearest_slab_atoms_ang": ["F -1.19 -0.86 -3.64", "F 1.80 -0.38 -3.67", "F -0.12 1.99 -3.69"]}, "reacted": {"shape": "three-dimensional", "distances_between_neighbours_ang": [2.23, 2.3, 2.32, 2.41, 2.42, 2.45, 2.5, 2.82, 2.85], "each_atom's_nearest_in_the_slab_ang": ["F 2.23, F 2.36", "Al 2.61", "F 2.32", "Al 3.90", "F 3.98"], "heights_over_the_clean_slab's_highest_atom_but_H_ang": [1.99, 3.42, 2.29, 4.06, 3.86], "slab_bonds_parted": {"Al–Al": 1, "Al–O": 3}, "largest_move_of_a_slab_atom_but_H_ang": 1.79, "bader_charge_e": 0.74, "atoms'_Hirshfeld_moments_muB": [-0.1, -1.0, 0.7, 0.5, -0.1], "moment_of_the_cell_muB": 0.0, "highest_filled_and_lowest_empty_level_on_the_mesh_from_the_vacuum_eV": [-3.88, -2.99], "distance_to_its_periodic_image_ang": 9.6, "atoms_from_its_middle_ang": ["Mo -0.11 -0.97 -1.13", "Mo 1.10 1.14 0.30", "Mo -0.89 1.38 -0.84", "Mo 1.11 -1.09 0.94", "Mo -1.22 -0.46 0.74"], "nearest_slab_atoms_ang": ["F -0.32 -2.32 -2.90", "F -1.15 2.23 -2.98", "F 0.86 -0.10 -3.10", "Al 1.93 1.11 -2.17", "F -2.21 -0.62 -3.12", "F 2.21 -2.15 -3.11"]}}, "lone_adatom": {"binding_against_the_free_atom_eV": {"r²SCAN+rVV10": 0.15, "PBEsol": 0.01, "rev-vdW-DF2": 0.14}, "in_r²SCAN+rVV10": {"each_atom's_nearest_in_the_slab_ang": ["F 3.53"], "heights_over_the_clean_slab's_highest_atom_but_H_ang": [3.05], "largest_move_of_a_slab_atom_but_H_ang": 0.0, "bader_charge_e": 0.05, "atoms'_Hirshfeld_moments_muB": [5.9], "moment_of_the_cell_muB": 6.0, "highest_filled_and_lowest_empty_level_on_the_mesh_from_the_vacuum_eV": [-4.75, -1.79]}}, "free_atom's_unpaired_electrons": {"r²SCAN+rVV10": 6.0, "PBEsol": 6.0, "rev-vdW-DF2": 6.0, "HSE06+D3(BJ)": 6.0}, "bulk_metal_cohesive_energy_eV": {"r²SCAN+rVV10": 5.99, "PBEsol": 7.12, "rev-vdW-DF2": 6.76}, "clean_slab_in_r²SCAN+rVV10": {"band_edges_from_the_vacuum_on_a_3x3_mesh_through_Gamma_eV": [-9.32, -1.61]}, "other_runs": "Those of the lone adatom, the clean slab and the other references are in this pair's record of two atoms, and each smaller cluster's in its own.", "notes_on_the_results": {"doubts": ["With 5 Mo a reacted structure lies lower in r²SCAN+rVV10, so the intact ones that the energies use are only metastable."]}, "run_times": ["relaxations with a learned potential, and not DFT, 4 runs (131 atoms): 2 to 54 s each on one shared H100.", "search for a cluster's structures on the learned potential PET-MAD-S v1.6.0 (131 atoms): 1,546 s on 8 vCPUs (AMD EPYC).", "search for a cluster's structures on the learned potential PET-OMat-S v1.0.0 (131 atoms): 585 s on 8 vCPUs (Intel Xeon).", "r²SCAN+rVV10 points of a first look at a cluster (first steps chosen on PET-MAD-S v1.6.0, corrected to them), in the DFT code, 2 runs (131 atoms): 525 to 832 s each on 8 vCPUs (AMD EPYC 9755).", "r²SCAN+rVV10 points of a first look at a cluster (first steps chosen on PET-OMat-S v1.0.0, corrected to them), in the DFT code, 3 runs (131 atoms): 498 to 604 s each on 8 vCPUs (AMD EPYC 9755).", "r²SCAN+rVV10 points of a first look at a cluster, in the DFT code, 9 runs (131 atoms): 468 to 1,248 s each on 8 vCPUs (AMD EPYC 9755).", "r²SCAN+rVV10 points that relax a cluster (first steps chosen on PET-OMat-S v1.0.0, corrected to them), in the DFT code, 2 runs (131 atoms): 590 to 1,716 s each on 8 vCPUs (AMD EPYC 9755, Intel Xeon).", "r²SCAN+rVV10 points that relax a cluster, in the DFT code, 4 runs (131 atoms): 229 to 716 s each on 8 vCPUs (AMD EPYC, AMD EPYC 9755, Intel Xeon).", "r²SCAN+rVV10 points that relax a cluster (first steps chosen on PET-MAD-S v1.6.0, corrected to them), in the DFT code (131 atoms): 469 s on 8 vCPUs (Intel Xeon).", "r²SCAN+rVV10 points that relax a cluster, with the search for lower states, in the DFT code, 3 runs (131 atoms): 928 to 2,212 s each on 16 vCPUs (AMD EPYC, Intel Xeon).", "PBEsol points that relax a cluster, with the search for lower states, in the DFT code (131 atoms): 898 s on 16 vCPUs (AMD EPYC).", "rev-vdW-DF2 points that relax a cluster, with the search for lower states, in the DFT code (131 atoms): 684 s on 16 vCPUs (Intel Xeon).", "r²SCAN+rVV10 single points of a cluster lifted off its slab, with the search for lower states, in the DFT code (5 atoms): 263 s on 8 vCPUs (AMD EPYC)."]}